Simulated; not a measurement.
{"formula": "YAu3Al2", "space_group": "Cmmm", "property": "orbital make-up of the electronic states", "method": {"name": "r²SCAN, with Löwdin's projections of the states", "program": "our DFT code", "known_error": "In our tests on 61 crystals, our DFT code and VASP agreed within 0.05 eV on a centre and 1 point on a share nine times in ten, but another choice of orbitals often changes a share by 10 to 60% of itself, and typically moves a centre by 0.1 eV, or by 0.3 for an early metal's d and 0.7 for a metal's p."}, "notes": ["Our DFT code projects the states on free atoms' orbitals, made orthogonal by Löwdin's method, and our own script averages over energy, so counts and shares are approximate.", "A shell's centre is the mean energy of the middle 80% of its filled states, over all its element's atoms, and its marks are the means around their 10% and 90% points. Its count includes its share of the bonds, so a formally empty shell has one too.", "Energies are from the Fermi level, and states are counted down to −12 eV, or −17 for Y 4d and Al 3p. A shell may have gaps between its marks, so its centre is a mean and needn't be a level. Weight in a distant band can pull a mark far out, and the centre too.", "Densities of states are of both spins, and are converged to about 5%, except beside narrow peaks and in dips. Those at the Fermi level are averaged over about 0.1 eV, so beside a steep edge they take in its tail.", "The rest of the states lies in shells that aren't named, such as most elements' outer s, or in no orbital, as between the atoms. Most metals' empty p shells aren't projected on, so their neighbours' counts and shares take in part of that weight.", "The d shell of Y is wide enough to take in part of the neighbours' states, so its weight in the filled states and at the Fermi level can be too high.", "These states are calculated without spin–orbit coupling, which would split Au 5d."], "structure": {"cell": {"a": 5.344, "b": 9.527, "c": 4.428}, "sites": [["Y", "2a", 0, 0, 0], ["Au", "2c", 0.5, 0, 0.5], ["Au", "4i", 0, 0.3174, 0], ["Al", "4f", 0.25, 0.25, 0.5]], "relaxed_in": "r²SCAN", "starting_structure": "a guess, made by putting other elements into a known structure and scaling its cell"}, "values": {"filled_shells": {"Y 4d": {"electrons_per_atom": 2.1, "centre_eV": -2.63, "lower_mark_eV": -7.0, "upper_mark_eV": -0.3}, "Au 5d": {"electrons_per_atom": 9.6, "centre_eV": -5.46, "lower_mark_eV": -7.0, "upper_mark_eV": -3.7}, "Al 3p": {"electrons_per_atom": 2.6, "centre_eV": -3.89, "lower_mark_eV": -8.1, "upper_mark_eV": -0.6}}, "states_at_the_fermi_level_per_eV_per_atom": 0.35, "mean_states_per_eV_per_atom_in_ranges_from_the_fermi_level": {"−1.5 to 0 eV": 0.41, "−0.3 to 0 eV": 0.38, "0 to 0.3 eV": 0.33, "0 to 1.5 eV": 0.26}, "shares_at_the_fermi_level_percent": {"Y 4d": 35, "Al 3p": 31, "Au 5d": 13, "the rest": 21}, "states_at_the_fermi_level_per_eV_per_atom_of_its_element": {"Y 4d": 0.75, "Au 5d": 0.09, "Al 3p": 0.33}}, "ground_state": {"method": "r²SCAN", "program": "our DFT code", "energy_above_hull_meV_per_atom": 43, "magnetic_order": "none"}, "notes_on_the_results": {"notes": ["Within 1.5 eV of the Fermi level the density of states, per eV and atom and averaged over about 0.1 eV, is highest (0.51) at −0.75 eV. It stays above half of that from −2.38 to +0.72 eV, which reaches beyond those 1.5 eV. Within 1.5 eV of the Fermi level it is lowest (0.20) at +1.35 eV."]}, "run_times": {"this_property": ["Our DFT code, r²SCAN single point with density of states (6 atoms, 8×8×8 k-mesh, 2,940-point k-mesh for the density of states): 14 s on 16 vCPUs (AMD EPYC)."]}}